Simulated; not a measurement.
{"formula": "La3AlVSe7", "space_group": "P6_3", "property": "Bader charges", "method": {"name": "r²SCAN+rVV10, with Bader's analysis of the density", "program": "our DFT code", "known_error": "In our tests on over 100 crystals, our DFT code's and VASP's mean charges of an element differed by 0.01 e in the median, and by about 0.3 e at most, in perchlorates, where our DFT code's match a calculation with all the electrons."}, "notes": ["Sites are numbered by element in the order of the structure's list, and are given only where an element's atoms differ by 0.05 e or more.", "A Bader charge is not an oxidation state: in a salt it's usually smaller, and in an alloy it also counts how the atoms share the space.", "Our own script averages the atoms' charges, and gives any maximum of the density on a bond between two like atoms of a non-metal or metalloid to those atoms.", "The remaining notes are on the crystal's structure and ground state.", "Without a U, the gap in r²SCAN+rVV10 of a compound with moments on an open d shell can be several times too narrow.", "r²SCAN+rVV10 can choose the wrong magnetic order, or give one to a crystal that really has none."], "values": {"mean_charges_e": {"La": 1.86, "Al": 2.24, "V": 1.19, "Se": -1.29}, "charges_of_unlike_sites_e": {"Se1": -1.34, "Se2": -1.23, "Se3": -1.33}, "mean_basin_volumes_Å3": {"La": 21.6, "Al": 5.8, "V": 11.8, "Se": 31.9}}, "structure": {"cell": {"a": 10.468, "c": 6.445}, "sites": [["La", "6c", 0.1544, 0.3759, 0], ["Al", "2b", "1/3", "2/3", 0.4177], ["V", "2a", 0, 0, 0.315], ["Se", "2b", "1/3", "2/3", 0.7826], ["Se", "6c", 0.098, 0.2341, 0.5666], ["Se", "6c", 0.0915, 0.5684, 0.2777]], "relaxed_in": "r²SCAN+rVV10", "starting_structure": "a guess, made by putting other elements into another crystal's structure, and relaxing or resizing it with learned potentials"}, "ground_state": {"method": "r²SCAN+rVV10", "program": "our DFT code", "energy_above_hull_meV_per_atom": 0, "magnetic_order": "antiferromagnetic"}, "run_times": {"this_property": ["Our DFT code, r²SCAN+rVV10 single point with Bader charges (24 atoms, 96 k-points, spin-polarised): 2.2 min on 16 vCPUs (AMD EPYC)."]}}